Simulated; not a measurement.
{"material": "P-42₁m BaSe₃(100) on F-43m ZnTe(111)B", "family": "junctions of semiconductors and insulators", "design": {"substrate": "ZnTe", "film": "BaSe3", "fit": 1}, "method": "One abrupt interface between two stoichiometric slabs in vacuum, at 0 K, with the film strained to the substrate. Indices are on the axes of each space group's standard setting. Each crystal was relaxed beforehand in r²SCAN+rVV10 in VASP. The learned potential PET-MAD ranked its faces and endings, and with D3 chose the arrangement, and but for magnetic metals and some other magnets set the film's thinning and inner displacements and each slab's far face, which DFT holds as they are. r²SCAN+rVV10 in our DFT code (PAW, 480 eV, dipole correction) relaxed up to 6 Å on each side of the interface, and the same atoms of each slab alone, for up to three pairs of endings. The values are those of the pair with the highest work of separation less the cost of its two cuts, which is the potential's less what the bare slabs gain in DFT. Band edges are those of the unstrained bulk crystals in HSE06, plus any spin–orbit shift from r²SCAN in VASP, lined up by the atoms' potentials in each slab's middle, and followed to the interface along any field there.", "check_against_measurements": {"summary": "The valence offsets were compared with published measurements on 103 pairs, whatever face was measured, and the conduction offsets on 40, many of them derived from measured gaps. They were 0.91 and 0.93 eV off (root mean square). Half of the valence offsets were within 0.38 eV, but 19 missed by over 1 eV, and the worst by 3.9 eV. Sorted afterwards, those with a face that is said to be made neutral by a partly filled plane, or with a warning of a field, did no better than predicting no change, and those with a gap of over 6 eV were about 1.2 eV off. The work and the dipole are unchecked. About a fifth of the library was added after this comparison: most of its magnets, ordered alloys and semimetals, every crystal of over 24 atoms, and those with Pr, Nd or a noble gas.", "properties": {"valence offset": {"bar": "missed, with a mean error in a change of 0.92 eV, against a bar of 0.35 and 1.76 for predicting no change", "least_change_taken_as_resolved": "0.95 eV"}, "conduction offset": {"bar": "missed, with a mean error in a change of 0.70 eV, against a bar of 0.35 and 1.42 for predicting no change", "least_change_taken_as_resolved": "0.95 eV"}}}, "known_limit": "Our DFT code often warns that a k-mesh, which is shifted off Γ, lacks the crystal's symmetry. For 107 bulk crystals with that warning, the HSE06 gaps were within 0.1 eV of VASP's. Its effect on the slabs is untested.", "warnings": ["Nothing tests how far the two crystals would react in time, or whether this interface could be grown. Other faces, endings or oxygen contents can give very different values."], "caution": "Some of these results are doubtful; see the notes after them.", "substrate": {"formula": "ZnTe", "space_group": "F-43m", "lattice_lengths_A": [6.085, 6.085, 6.085], "face": "(111)B", "cells_in_the_ending": 4, "outer_planes_before_relaxing": "Zn, Te₄ at 2.6 Å", "on_the_relaxed_bare_face": "each element's outermost atom lies at a depth of 0.0 Å for Te and 0.7 Å for Zn", "hse06_gap_eV": 2.03, "r2scan_rvv10_gap_without_spin_orbit_coupling_eV": 1.83, "spin_orbit_coupling_included": true, "bare_ionisation_energy_eV": 5.72, "bare_electron_affinity_eV": 3.69}, "film": {"formula": "BaSe3", "space_group": "P-42_1m", "lattice_lengths_A": [7.308, 7.308, 4.229], "face": "(100)", "cells_in_the_ending": 1, "outer_planes_before_relaxing": "Se, BaSe at 1.4 Å, Se at 2.8 Å", "on_the_relaxed_bare_face": "each element's outermost atom lies at a depth of 0.0 Å for Se and 1.7 Å for Ba", "note": "The lattice lengths are the unstrained crystal's, and the bare levels the strained film's.", "hse06_gap_eV": 1.86, "r2scan_rvv10_gap_without_spin_orbit_coupling_eV": 1.33, "spin_orbit_coupling_included": true, "bare_ionisation_energy_eV": 5.93, "bare_electron_affinity_eV": 4.07}, "fit": "2 cells of BaSe₃(100) on 4 of ZnTe(111)B, with [011] along [10-1], in 64.1 Å² and 112 atoms; the film is strained by +2.0% and +1.8% in the plane and −1.7% along its normal", "values": {"valence_offset_eV": -0.59, "conduction_offset_eV": -0.76, "work_of_separation_J_per_m2": 0.68, "shortest_distance_across_A": 2.42, "interface_dipole_eV": -0.38, "alignment": "staggered (type II), with the lower conduction edge in BaSe₃ and the higher valence edge in ZnTe"}, "standard_errors": {}, "definitions": {"valence_offset_eV": "The film's valence edge less the substrate's.", "conduction_offset_eV": "The film's conduction edge less the substrate's.", "work_of_separation_J_per_m2": "The energy to part the interface into two relaxed slabs, with the film still strained.", "shortest_distance_across_A": "The shortest distance between an atom of the substrate and one of the film.", "interface_dipole_eV": "How far joining raises the film's levels against the substrate's, from where a common vacuum level puts them."}, "search": ["the learned potential PET-MAD, with D3's dispersion, relaxed 32 placings of 2 pairs of endings, and has a work of separation of 0.70 J/m² for this one", "ZnTe(111)B is made neutral by a partly filled outer plane, and ends, before relaxing and in 4 cells of its face, in Zn, Te₄ at 2.6 Å", "BaSe₃ ends, before relaxing and in one cell of its face, in Se, BaSe at 1.4 Å, Se at 2.8 Å"], "other_endings": ["in the same DFT with ZnTe ending in Te₃, Zn₄ at 0.9 Å, which ranks 0.26 J/m² behind: valence offset −0.35 eV, conduction offset −0.52 eV, dipole −0.23 eV and work of separation 0.69 J/m², with a bare ionisation energy of 5.81 eV for ZnTe and Se–Zn nearest across (its joined cell's furthest atom, of Se, moved 2.00 Å; less sure, for a field in a slab, states deep in a bare slab's gap and a rearranged joined cell)"], "bonding": "shortest distance across 2.42 Å (Se–Zn, the film's atom first); contacts within 1.17 times their covalent radii and 0.7 Å of both atoms' shortest: Se–Zn 4.7 per nm² at 2.42–2.54 Å, Se–Te 1.6 per nm² at 2.58 Å", "structure": {"cell_A": [[8.606, 0.0, 0.0], [-4.303, 7.453, 0.0], [0.0, 0.0, 61.44]], "symbols": "Zn Zn Zn Te Te Te Te Zn Zn Zn Zn Te Te Te Te Zn Zn Zn Zn Te Te Te Te Zn Zn Zn Zn Te Te Te Te Zn Zn Zn Zn Te Te Te Te Zn Zn Zn Zn Te Te Te Te Zn Zn Zn Zn Te Te Te Te Zn Se Ba Se Se Se Ba Se Se Se Ba Se Se Se Ba Se Se Se Ba Se Se Se Ba Se Se Se Ba Se Se Se Ba Se Se Se Ba Se Se Se Ba Se Se Se Ba Se Se Se Ba Se Se Se Ba Se Se Se Ba Se Se", "substrate_atoms": 56, "positions_from_the_learned_potential_A": [[2.31, 6.12, 6.57], [4.3, 2.67, 6.57], [-2.31, 6.13, 6.57], [-1.95, 3.61, 6.6], [-0.0, 0.24, 6.6], [1.94, 3.61, 6.6], [4.31, 0.0, 6.66], [0.0, 0.01, 9.25], [-2.14, 3.73, 9.25], [4.3, 0.0, 9.33], [2.14, 3.73, 9.24], [0.0, 4.97, 10.17], [2.15, 1.25, 10.17], [4.3, 4.97, 10.14], [6.46, 1.25, 10.17], [2.15, 1.24, 12.8], [-0.0, 4.97, 12.8], [6.45, 1.24, 12.8], [4.3, 4.97, 12.8], [2.15, 6.21, 13.67], [4.3, 2.48, 13.67], [-2.15, 6.21, 13.67], [0.0, 2.48, 13.67], [4.3, 2.48, 16.31], [2.15, 6.21, 16.31], [0.0, 2.48, 16.31], [-2.15, 6.21, 16.31], [-0.0, 0.0, 17.19], [-2.15, 3.73, 17.19], [4.3, 0.0, 17.19], [2.15, 3.73, 17.19], [-2.15, 3.73, 19.82], [-0.0, 0.0, 19.82], [2.15, 3.73, 19.82], [4.3, 0.0, 19.82], [2.15, 1.24, 20.7], [-0.0, 4.97, 20.7], [6.45, 1.24, 20.7], [4.3, 4.97, 20.7], [-0.0, 4.97, 23.34], [2.15, 1.24, 23.34], [4.3, 4.97, 23.34], [6.45, 1.24, 23.34], [4.3, 2.48, 24.21], [2.15, 6.21, 24.22], [0.0, 2.49, 24.13], [-2.16, 6.22, 24.27], [2.01, 6.11, 26.86], [4.28, 2.31, 26.85], [-1.93, 6.22, 26.94], [0.07, 2.54, 26.72], [6.47, 3.67, 27.65], [4.31, 7.43, 27.49], [2.19, 3.63, 27.79], [0.07, 7.44, 28.0], [-1.12, 3.05, 29.92], [-2.09, 6.42, 54.87], [1.61, 1.75, 53.19], [-0.14, 6.82, 53.61], [0.55, 4.93, 52.25], [-2.59, 6.61, 51.14], [0.5, 7.36, 49.87], [4.1, 6.2, 49.77], [1.35, 4.35, 48.46], [-1.82, 6.33, 47.62], [1.56, 1.81, 46.24], [0.08, 6.72, 46.24], [0.68, 4.86, 44.86], [-2.61, 6.61, 44.03], [0.48, 7.4, 42.65], [4.11, 6.22, 42.64], [1.35, 4.35, 41.27], [-1.82, 6.33, 40.44], [1.56, 1.81, 39.06], [0.08, 6.72, 39.05], [0.68, 4.86, 37.68], [-2.61, 6.61, 36.85], [0.48, 7.4, 35.46], [4.05, 6.27, 35.51], [1.32, 4.32, 34.07], [-1.83, 6.29, 33.33], [1.78, 1.71, 32.04], [0.03, 6.42, 31.86], [0.85, 4.57, 30.36], [4.36, 2.7, 54.87], [3.77, 5.48, 53.19], [6.31, 3.09, 53.61], [7.01, 1.21, 52.25], [3.86, 2.88, 51.14], [-1.65, 3.64, 49.87], [1.94, 2.47, 49.77], [7.8, 0.63, 48.46], [4.64, 2.6, 47.62], [3.71, 5.54, 46.24], [6.53, 2.99, 46.24], [7.14, 1.14, 44.86], [3.85, 2.88, 44.03], [-1.68, 3.67, 42.65], [1.95, 2.49, 42.64], [7.8, 0.63, 41.27], [4.64, 2.6, 40.44], [3.71, 5.54, 39.06], [6.53, 2.99, 39.05], [7.14, 1.14, 37.68], [3.85, 2.88, 36.85], [-1.72, 3.69, 35.48], [1.95, 2.48, 35.48], [7.82, 0.7, 34.0], [4.66, 2.6, 33.18], [3.63, 5.54, 32.14], [6.83, 2.86, 32.25], [8.11, 0.62, 29.94]], "relaxed_positions_A": [[2.31, 6.12, 6.57], [4.3, 2.67, 6.57], [-2.31, 6.13, 6.57], [-1.95, 3.61, 6.6], [-0.0, 0.24, 6.6], [1.94, 3.61, 6.6], [4.31, 0.0, 6.66], [0.0, 0.01, 9.25], [-2.14, 3.73, 9.25], [4.3, 0.0, 9.33], [2.14, 3.73, 9.24], [0.0, 4.97, 10.17], [2.15, 1.25, 10.17], [4.3, 4.97, 10.14], [6.46, 1.25, 10.17], [2.15, 1.24, 12.8], [0.0, 4.97, 12.8], [6.45, 1.24, 12.8], [4.3, 4.97, 12.8], [2.15, 6.21, 13.67], [4.3, 2.48, 13.67], [-2.15, 6.21, 13.67], [0.0, 2.48, 13.67], [4.3, 2.48, 16.31], [2.15, 6.21, 16.31], [0.0, 2.48, 16.31], [-2.15, 6.21, 16.31], [0.0, 0.0, 17.19], [-2.15, 3.73, 17.19], [4.3, 0.0, 17.19], [2.15, 3.73, 17.19], [-2.15, 3.73, 19.82], [0.0, 0.0, 19.82], [2.15, 3.73, 19.82], [4.3, 0.0, 19.82], [2.15, 1.24, 20.7], [0.0, 4.97, 20.7], [6.45, 1.24, 20.7], [4.3, 4.97, 20.7], [0.0, 4.97, 23.34], [2.15, 1.24, 23.34], [4.3, 4.97, 23.34], [6.45, 1.24, 23.34], [4.3, 2.48, 24.21], [2.15, 6.2, 24.23], [0.01, 2.49, 24.14], [-2.15, 6.22, 24.27], [1.98, 6.09, 26.89], [4.26, 2.29, 26.84], [-1.92, 6.23, 26.94], [0.06, 2.56, 26.74], [6.44, 3.67, 27.64], [4.29, 7.42, 27.49], [2.19, 3.62, 27.83], [0.06, 7.44, 28.02], [-1.14, 3.03, 29.91], [-2.1, 6.44, 54.88], [1.61, 1.76, 53.2], [-0.15, 6.83, 53.62], [0.55, 4.94, 52.26], [-2.6, 6.62, 51.15], [0.5, 7.37, 49.88], [4.09, 6.21, 49.78], [1.34, 4.36, 48.47], [-1.82, 6.34, 47.63], [1.55, 1.83, 46.25], [0.07, 6.73, 46.25], [0.68, 4.87, 44.87], [-2.61, 6.62, 44.04], [0.47, 7.41, 42.66], [4.1, 6.23, 42.65], [1.34, 4.36, 41.28], [-1.82, 6.34, 40.45], [1.55, 1.83, 39.07], [0.07, 6.73, 39.06], [0.68, 4.87, 37.69], [-2.61, 6.62, 36.85], [0.48, 7.39, 35.46], [4.07, 6.22, 35.51], [1.36, 4.33, 34.1], [-1.79, 6.35, 33.34], [1.73, 1.75, 32.06], [0.07, 6.52, 31.89], [0.79, 4.61, 30.44], [4.36, 2.71, 54.88], [3.76, 5.49, 53.2], [6.3, 3.1, 53.62], [7.0, 1.22, 52.26], [3.86, 2.89, 51.15], [-1.66, 3.65, 49.88], [1.94, 2.48, 49.78], [7.8, 0.64, 48.47], [4.63, 2.61, 47.63], [3.7, 5.55, 46.25], [6.53, 3.0, 46.25], [7.13, 1.15, 44.87], [3.84, 2.89, 44.04], [-1.68, 3.68, 42.66], [1.95, 2.5, 42.65], [7.8, 0.64, 41.28], [4.63, 2.61, 40.45], [3.7, 5.55, 39.07], [6.53, 3.0, 39.06], [7.13, 1.15, 37.69], [3.84, 2.89, 36.85], [-1.71, 3.69, 35.48], [1.94, 2.47, 35.5], [7.84, 0.64, 34.04], [4.68, 2.54, 33.17], [3.73, 5.49, 32.11], [6.82, 3.01, 32.24], [8.09, 0.6, 29.94]], "largest_force_eV_per_A": 0.019}, "notes_on_the_results": {"warnings": ["ZnTe's bare levels, and so the dipole, are those of its partly filled plane, and may be far from a real surface's. So may the line-up, where the crystals hardly bond.", "The joined cell has rearranged, moving an atom of Zn in ZnTe by 3.4 Å and an atom of Se in BaSe₃ by 1.2 Å, and another search could end elsewhere.", "The crystals have begun to react or mix, and the values include that. These atoms have lost at least half of their shortest bonds to their own crystal, and are bonded to the other: 2 Se of BaSe₃ (from Se to Zn).", "Alone, the slab of ZnTe has rearranged, moving an atom of Zn by 3.9 Å. Its bare levels are that slab's, and the work is measured against it."]}, "run_times": ["structure search with the learned potential PET-MAD and D3 (112 atoms): 344 s on 16 vCPUs (Intel Xeon).", "r²SCAN+rVV10 potentials and edges of a bulk crystal in our DFT code, 2 runs (2 to 8 atoms): 4 to 6 s each on 16 vCPUs (AMD EPYC).", "HSE06 band edges of a bulk crystal in our DFT code, 2 runs (2 to 8 atoms): 23 to 26 s each on 16 vCPUs (AMD EPYC, Intel Xeon).", "r²SCAN+rVV10 relaxation of a slab in our DFT code, 5 runs (56 to 112 atoms): 31 to 560 s each on 16 vCPUs (AMD EPYC, Intel Xeon).", "r²SCAN+rVV10 single point of a slab in our DFT code, 5 runs (56 to 112 atoms): 52 to 665 s each on 16 vCPUs (AMD EPYC, Intel Xeon)."]}